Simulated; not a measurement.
{"film": "amorphous In–Sc oxide (In:Sc = 5:1)", "defect": "one H in an oxygen vacancy", "series": "Single H atoms in oxygen vacancies in amorphous In–Sc oxide (In:Sc = 5:1), from site to site", "method": "Plane-wave PAW DFT in our DFT code, at the one k-point (¼, ¼, ¼) and at the film's own fixed lattice. r²SCAN found the structures, with the middle of a smooth cutoff at 330 eV in the searches and then at 540 eV. HSE06, DD-PBE0 and HISS are single points at those structures, at 510 eV. DD-PBE0 has 1/ε∞ = 0.246 of exact exchange, by the film's calculated ε∞, and HISS is a double range-separated hybrid. An even number of electrons was relaxed without spin, and then tested for a lower magnetic state in r²SCAN, but in the hybrids only at saddles with a narrow gap. \"HSE06, relaxed\" is no single point, but has each structure converged again in HSE06. At each charge DFT relaxed starting structures about the site, and for a full shell that stayed there a learned potential proposed more. The lowest form at the site was taken, which needn't be the lowest in the cell. Where hops were searched, it then settled, step by step, into any lower minimum that it reaches with its electrons kept, either over less than 0.2 eV or, if that minimum is no hop away, by a way no higher than its lowest hop. Values are for the settled form unless they say otherwise. Only forms with the H on metal were searched, and a hydroxyl beside trapped electrons may lie lower, as one did by 1.1 eV in r²SCAN in a cell of amorphous SnO₂. Further electrons count as the defect's if a metal within 4.2 Å of the H has a good share of them, so their trap may be a new bond beside it. Some starts at −1 moved metals, an O or the H by 1 to 3 Å to make room for one, and how fast such a form arises is unknown. The learned potential followed up only the first round of those starts, and only where that gave a new or lower form. A hop moves an O or H by over 1.5 Å to another site, or changes what an H is bonded to. It keeps any trapped electrons at every minimum and saddle on its way, and in r²SCAN has a barrier back of at least 0.15 eV. Its barrier is r²SCAN's highest saddle over the start, with no zero-point energy or correction for images. Where it has several, those within 0.1 eV of that one were tested too, and some lower ones, as where its prefactor is large. Its rate adds the waiting time over any of them that lengthens the wait by a quarter or more in some method. An untested one may still be the slowest. A rate is along that one way, and counts no time in any minimum but the start. A hop's end may fall further. A single hop may be undone, so these aren't the activation energies of diffusion. Climbing-image nudged elastic bands (NEBs) ran towards the likeliest neighbouring minima. A saddle was sought at each hump, and any that converged was relaxed down both sides, until saddles, or NEBs with no hump, joined the two ends, or a few rounds had run. The lowest hops found are given, with each sort of end in turn. Rates are from harmonic transition-state theory with quantum modes and no thermal expansion, times Skodje and Truhlar's tunnelling factor for a parabolic barrier. A prefactor is one saddle's rate divided by exp(−barrier/kT), so it includes the zero-point energy, which the barrier leaves out. Every method's rate has r²SCAN's prefactor, in which any other mode within 15 cm⁻¹ of zero counts as 15. The modes are the whole cell's, at the lower cutoff. Structures and charges are r²SCAN's. A metal counts as bonded to O and to H within 2.65 and 2.45 Å for In and 2.7 and 2.5 Å for Sc. A bond to O is broken or made if it passes that by 0.15 Å on both sides. Coordinates are in Å from the O, the vacant site, the H or the middle of two H.", "film's_making": "The film is modelled by 6 cubic and periodic cells of 150 atoms, with no surface and no hydrogen of their own. They're fully oxidised (In at +3, Sc at +3), so no cation dopes them, and they have no carriers. A learned potential cooled each from a melt, at 30 K/ps from 1,900 to 700 K, at no pressure. Its cations began mixed at random, and cells so small can't show whether they would separate. 2 more of this film's cells were dropped for beginning to crystallise. r²SCAN relaxed the cells to zero pressure, though a cube keeps a shear stress, mostly of 1 to 2 GPa, and aged them: it put a vacancy (neutral, and +2) or a proton at each O, or a hydride beside each metal atom, relaxed, undid that and relaxed again, and kept forms that were over 0.04 eV lower with no O–O or metal–metal bond. A wider search can still find lower ones. A sputtered or ALD film isn't made so, and its structure may differ.", "known_errors": "A random sample of defects was repeated, across some tens of amorphous oxides of In or Sn with various other cations. At the same structures, 55 r²SCAN barriers differed in VASP by 0.04 eV (root mean square; 5% of their mean). Against the RPA at the same structures, 227 barriers differed by 14% of their mean in r²SCAN, 8% in HSE06, 7% in DD-PBE0 and 18% in HISS (root mean squares). On average r²SCAN's were 7% lower, and HISS's 7% higher. The following tests are of the same methods in amorphous In–Ga–Zn oxides, and not in this film. At 34 sites r²SCAN's search was repeated with twice the effort and another seed. Of their 50 lowest barriers, 37 stayed within 0.05 eV. The rest moved by a median of 24%, and three several-fold, mostly as the defect began in another form. At the full cutoff and with opposite finite differences, 12 hops' r²SCAN prefactors moved by 0.08 of a decade (root mean square; 20%), but the harmonic approximation itself wasn't tested. Converged again in cells eight times as large, in r²SCAN at the lower cutoff, 61 barriers moved by 0.10 eV (root mean square; 12% of their mean), and most where the defect rearranges the film widely. Nine more had saddles whose filled level lay over r²SCAN's conduction edge or within 0.3 eV of it, and at least four of those ionised. Even with their electrons kept at the defect, the nine fell by 25% on average (17% in HSE06 at those structures), and two by over 75%.", "lab_check": "Nothing that this method gives for defects in this film has been checked against measurements. Against six measured amorphous oxides with Sn or Mg, HSE06's gaps were on average 31% too narrow, and HISS's and DD-PBE0's 12 and 15% off (root mean squares). What follows is of the same method in oxides of In, Ga and Zn alone. We found no measured barrier or rate that is known to be this defect's, so these values are unchecked. Models of films' anneals and transistors' drift that were built on like calculations have missed their tests against measurements.", "cell": {"atoms": "In50 Sc10 O90", "side_Å": 12.49, "film's_density_g/cm³": 6.45}, "site": "cell 1, site 101 (In4), an O that was chosen at random, apart from its cell's others", "charges": [{"charge": "+1", "start": {"vacant_O_site_in_the_perfect_film": {"its_metals_(and_how_many_O_each_has)": "In at 2.06 Å (5 O), In at 2.17 Å (5 O), In at 2.28 Å (6 O), In at 2.44 Å (5 O)", "Bader_charge_e": -1.28, "electron's_potential_energy_over_the_mean_at_O_eV": -0.74}, "hydrogen_is": "H on metal", "hydrogen": [{"nearest_O_Å": 2.628, "its_metals": "In at 1.80 Å (4 O), In at 1.97 Å (5 O)", "Bader_charge_e": -0.44}]}, "search": "54 relaxations at neighbouring places, 52 NEBs and 62 saddles", "hops": [{"hop": "from H on metal to a hydroxyl", "saddles_on_the_way": 1, "H_moves_Å": [2.3], "film's_change": {"furthest_move": "O by 1.23 Å", "move_over_0.5_Å": "2 O and 1 In", "bonds_broken": "2 In–O", "bonds_made": "2 In–O and 1 Sc–O"}, "saddle": {"its_unstable_mode_moves_most": "H", "hydrogen": [{"nearest_O_Å": 1.561, "its_metals": "In at 1.88 Å (4 O), In at 2.17 Å (5 O)", "Bader_charge_e": -0.13}], "atoms_within_3.5_Å_of_the_moving_H_xyz": "H 0.00 0.00 0.00; O -0.72 0.96 -1.00; In -0.14 -1.74 0.71; In 1.60 0.77 1.24; In -2.54 0.10 -0.67; In 0.75 1.02 -2.34; O 2.29 1.32 -0.87; O -2.45 0.75 1.36; O -1.55 -2.42 -0.82; O 0.26 0.90 2.86; O 0.93 2.85 1.12; O 3.17 -0.78 0.85; O 0.86 -1.88 2.75", "imaginary_wavenumber_cm⁻¹": 857}, "end": {"hydrogen_is": "a hydroxyl", "hydrogen": [{"nearest_O_Å": 0.987, "next_O_Å": 1.9, "between_those_O_Å": 2.86, "nearest_O's_metals": "In at 2.10 Å (6 O), In at 2.12 Å (5 O)", "Bader_charge_e": 0.61}], "trapped_electrons": {"of_the_highest_filled_level": "In with 4 O has 27% (and gains 0.79 e), In with 5 O has 11% (and gains 0.30 e)", "closest_of_those_metals": "In–In at 2.84 Å, against 3.44 in the perfect film"}}, "end_over_the_start_eV": {"r²SCAN": -0.9, "HSE06": -0.93, "DD-PBE0": -0.93, "HISS": -0.77, "HSE06, relaxed": -0.94}, "barrier_eV": {"r²SCAN": 0.84, "HSE06": 0.88, "DD-PBE0": 0.88, "HISS": 1.06, "HSE06, relaxed": 0.88}, "barrier's_range_across_methods": {"eV": 0.22, "percent_of_their_mean": 25}, "zero-point_change_eV": -0.08, "rates": {"100 °C": {"prefactor_THz": 210.0, "log10_of_the_rate_per_second": {"r²SCAN": 3.0, "HSE06": 2.5, "DD-PBE0": 2.4, "HISS": -0.1, "HSE06, relaxed": 2.4}, "range_in_decades": 3.0, "H's_rate_over_D's": 2.4}, "250 °C": {"prefactor_THz": 110.0, "log10_of_the_rate_per_second": {"r²SCAN": 5.9, "HSE06": 5.6, "DD-PBE0": 5.5, "HISS": 3.8, "HSE06, relaxed": 5.5}, "range_in_decades": 2.1, "H's_rate_over_D's": 1.8}, "400 °C": {"prefactor_THz": 79.0, "log10_of_the_rate_per_second": {"r²SCAN": 7.6, "HSE06": 7.3, "DD-PBE0": 7.3, "HISS": 5.9, "HSE06, relaxed": 7.3}, "range_in_decades": 1.7, "H's_rate_over_D's": 1.6}}}, {"hop": "H moves among the metals", "saddles_on_the_way": 2, "H_moves_Å": [3.71], "film's_change": {"furthest_move": "O by 1.42 Å", "move_over_0.5_Å": "4 O and 1 Sc", "bonds_broken": "4 In–O and 1 Sc–O", "bonds_made": "3 In–O and 1 Sc–O"}, "saddle": {"its_unstable_mode_moves_most": "H", "hydrogen": [{"nearest_O_Å": 2.471, "its_metals": "In at 1.77 Å (5 O)", "Bader_charge_e": -0.38}], "atoms_within_3.5_Å_of_the_moving_H_xyz": "H 0.00 0.00 0.00; In -0.49 1.39 -0.97; O 1.30 2.05 0.46; O -2.24 -0.97 0.53; In 2.49 0.36 0.10; O 2.02 -1.60 -0.58; O -1.02 -0.77 -2.40; O 1.81 -0.35 2.04; In 0.51 1.41 2.33; In -1.34 -1.30 2.33; O -2.52 1.77 -0.85; In 0.74 -2.15 -2.27; In -2.36 -1.89 -1.38; O 0.22 1.79 -2.89; In 1.91 -2.53 1.42; O -0.21 -3.00 1.77", "imaginary_wavenumber_cm⁻¹": 114}, "end": {"hydrogen_is": "H on metal", "hydrogen": [{"nearest_O_Å": 2.405, "its_metals": "In at 1.91 Å (5 O), In at 1.98 Å (5 O), In at 2.08 Å (5 O)", "Bader_charge_e": -0.47}]}, "end_over_the_start_eV": {"r²SCAN": 0.61, "HSE06": 0.64, "DD-PBE0": 0.64, "HISS": 0.8, "HSE06, relaxed": 0.65}, "barrier_eV": {"r²SCAN": 0.9, "HSE06": 0.88, "DD-PBE0": 0.88, "HISS": 0.97, "HSE06, relaxed": 0.9}, "barrier's_range_across_methods": {"eV": 0.09, "percent_of_their_mean": 10}, "zero-point_change_eV": -0.05, "rates": {"100 °C": {"prefactor_THz": 56.0, "log10_of_the_rate_per_second": {"r²SCAN": 1.6, "HSE06": 1.8, "DD-PBE0": 1.8, "HISS": 0.6, "HSE06, relaxed": 1.6}, "range_in_decades": 1.2, "H's_rate_over_D's": 1.2}, "250 °C": {"prefactor_THz": 48.0, "log10_of_the_rate_per_second": {"r²SCAN": 5.0, "HSE06": 5.2, "DD-PBE0": 5.2, "HISS": 4.3, "HSE06, relaxed": 5.0}, "range_in_decades": 0.8, "H's_rate_over_D's": 1.2}, "400 °C": {"prefactor_THz": 44.0, "log10_of_the_rate_per_second": {"r²SCAN": 6.9, "HSE06": 7.0, "DD-PBE0": 7.0, "HISS": 6.4, "HSE06, relaxed": 6.9}, "range_in_decades": 0.7, "H's_rate_over_D's": 1.1}}}, {"hop": "from H on metal to a hydroxyl", "saddles_on_the_way": 1, "H_moves_Å": [2.58], "film's_change": {"furthest_move": "O by 0.37 Å"}, "saddle": {"its_unstable_mode_moves_most": "H", "hydrogen": [{"nearest_O_Å": 1.529, "its_metals": "In at 1.97 Å (4 O), In at 2.42 Å (5 O)", "Bader_charge_e": -0.04}], "atoms_within_3.5_Å_of_the_moving_H_xyz": "H 0.00 0.00 0.00; O -1.44 0.43 0.27; In 0.64 -1.85 -0.22; In 2.32 0.60 0.39; In -1.74 -0.28 -1.73; O 1.06 0.81 2.08; Sc -2.10 -1.16 1.52; O -0.94 -2.67 0.95; O -0.70 -2.28 -1.82; O 1.57 2.64 0.16; O -0.54 0.94 -2.95; O 1.62 -2.00 1.85; Sc 0.48 2.71 1.89", "imaginary_wavenumber_cm⁻¹": 1210}, "end": {"hydrogen_is": "a hydroxyl", "hydrogen": [{"nearest_O_Å": 0.997, "next_O_Å": 1.72, "between_those_O_Å": 2.69, "nearest_O's_metals": "Sc at 2.19 Å (6 O), In at 2.22 Å (6 O), In at 2.30 Å (6 O)", "Bader_charge_e": 0.62}], "trapped_electrons": {"of_the_highest_filled_level": "In with 4 O has 25% (and gains 0.75 e), In with 5 O has 11% (and gains 0.31 e)", "closest_of_those_metals": "In–In at 2.87 Å, against 3.44 in the perfect film"}}, "end_over_the_start_eV": {"r²SCAN": -0.63, "HSE06": -0.61, "DD-PBE0": -0.61, "HISS": -0.37, "HSE06, relaxed": -0.63}, "barrier_eV": {"r²SCAN": 0.98, "HSE06": 1.08, "DD-PBE0": 1.08, "HISS": 1.34, "HSE06, relaxed": 1.06}, "barrier's_range_across_methods": {"eV": 0.36, "percent_of_their_mean": 32}, "zero-point_change_eV": -0.1, "rates": {"100 °C": {"prefactor_THz": 1000.0, "log10_of_the_rate_per_second": {"r²SCAN": 1.7, "HSE06": 0.5, "DD-PBE0": 0.4, "HISS": -3.1, "HSE06, relaxed": 0.7}, "range_in_decades": 4.9, "H's_rate_over_D's": 3.7}, "250 °C": {"prefactor_THz": 330.0, "log10_of_the_rate_per_second": {"r²SCAN": 5.0, "HSE06": 4.2, "DD-PBE0": 4.1, "HISS": 1.6, "HSE06, relaxed": 4.3}, "range_in_decades": 3.5, "H's_rate_over_D's": 2.2}, "400 °C": {"prefactor_THz": 210.0, "log10_of_the_rate_per_second": {"r²SCAN": 7.0, "HSE06": 6.3, "DD-PBE0": 6.2, "HISS": 4.3, "HSE06, relaxed": 6.4}, "range_in_decades": 2.7, "H's_rate_over_D's": 1.8}}}], "notes": ["The search ended while the defect was still finding lower forms, so few of this one's hops were tried.", "The search also has a saddle that r²SCAN converged from a structure to which HSE06 had carried a higher one."]}], "note_on_the_runs": "A run of rough relaxations has up to four, with the time of all and the steps of the longest.", "run_times": ["rough r²SCAN relaxations of a search, in our DFT code, 18 runs (150 atoms): 425 to 2,995 s each on 4 vCPUs (AMD EPYC, Intel Xeon).", "rough r²SCAN bands, with their saddles and descents, in our DFT code, 52 runs (150 atoms): 229 to 5,346 s each on 4 vCPUs (AMD EPYC, AMD EPYC 9755, Intel Xeon).", "r²SCAN saddle search and single point, in our DFT code, 4 runs (150 atoms): 366 to 392 s each on 8 vCPUs (AMD EPYC 9755, Intel Xeon).", "HSE06 saddle search and single point, in our DFT code, 4 runs (150 atoms): 27 to 49 s each on one H100.", "a rough r²SCAN saddle and its descents, in our DFT code (150 atoms): 649 s on 4 vCPUs (Intel Xeon).", "single points in HSE06, DD-PBE0, HISS, with the search for lower states, in our DFT code, 6 runs (150 atoms): 40 to 48 s each on one H100.", "r²SCAN relaxation and single point, in our DFT code, 3 runs (150 atoms): 244 to 379 s each on 8 vCPUs (AMD EPYC, Intel Xeon).", "HSE06 relaxation and single point, in our DFT code, 3 runs (150 atoms): 21 to 26 s each on one H100.", "the whole cell's rough r²SCAN force constants, by finite differences, in our DFT code, 4 runs (150 atoms): 147 to 152 s each on one H100."]}